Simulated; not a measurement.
{"series": "Single impacts of Ar at 50 eV on bare Cu(111), after adding 9.1 Cl per nm², along the normal", "what_changes": "the aim", "about": "These values are gathered from the members' own records, and the series may have further members that aren't given here. A pair of members is compared in the methods that have both. The methods disagree on it if two put it in opposite orders, each by more than any stated margin, and it's otherwise too close to tell if one is within that margin. Signs are counted likewise. A percentage is null where the mean size is within the margin. Agreement between methods doesn't show that they're right.", "quantities": [{"quantity": "the share of its energy that the projectile takes away, in %", "methods_and_checks": ["Each value is from one trajectory of a neutral atom into a slab at rest, by Born–Oppenheimer dynamics in VASP in the functional that is named. It hasn't been checked against measurements. The periodic cells are small, which can change what leaves and the damage. Such cells were tested against much larger ones with Ar, on a learned potential. Where either cell lost an atom off its top, both lost as many in about 70%. The counts of broken bonds differed by 28% of their mean. Bonds are judged by distance."], "members": [{"member": "a point 0.1 Å from the highest Cu atom", "note": "In r²SCAN: The Ar is reflected, and keeps 1.68 eV (3.4% of its energy). Nothing else leaves within 537 fs. Its own record lists a doubt.", "r²SCAN": 3.4, "PBEsol": 3.4, "RPBE": 4.3}, {"member": "a point 0.1 Å from the highest atom, which is Cl", "note": "In r²SCAN: The Ar is reflected, and keeps 1.54 eV (3.1% of its energy). Nothing else leaves within 421 fs. Its own record lists a doubt.", "r²SCAN": 3.1}, {"member": "a point 0.1 Å from the middle of the widest gap between the top atoms", "note": "In r²SCAN: The Ar is reflected, and keeps 5.20 eV (10.4% of its energy). Nothing else leaves within 167 fs. Its own record lists a doubt.", "r²SCAN": 10.4}, {"member": "point 1 of an evenly scattered sequence", "note": "In r²SCAN: The Ar is reflected, and keeps 4.06 eV (8.1% of its energy). Knocked off the top: Cl and Cl. Its own record lists a doubt.", "r²SCAN": 8.1}, {"member": "point 2 of an evenly scattered sequence", "note": "In r²SCAN: The Ar is reflected, and keeps 4.12 eV (8.2% of its energy). Nothing else leaves within 536 fs. Its own record lists a doubt.", "r²SCAN": 8.2}]}, {"quantity": "the projectile's greatest depth beneath the host's highest atom, in Å", "methods_and_checks": ["Each value is from one trajectory of a neutral atom into a slab at rest, by Born–Oppenheimer dynamics in VASP in the functional that is named. It hasn't been checked against measurements."], "members": [{"member": "a point 0.1 Å from the highest Cu atom", "note": "Its own record lists a doubt.", "r²SCAN": -1.11, "PBEsol": -1.1, "RPBE": -1.11}, {"member": "a point 0.1 Å from the highest atom, which is Cl", "note": "Its own record lists a doubt.", "r²SCAN": -2.37}, {"member": "a point 0.1 Å from the middle of the widest gap between the top atoms", "note": "Its own record lists a doubt.", "r²SCAN": -0.56}, {"member": "point 1 of an evenly scattered sequence", "note": "Its own record lists a doubt.", "r²SCAN": -0.53}, {"member": "point 2 of an evenly scattered sequence", "note": "Its own record lists a doubt.", "r²SCAN": -0.52}]}, {"quantity": "the greatest kinetic energy of any of the slab's atoms, in eV", "methods_and_checks": ["Each value is from one trajectory of a neutral atom into a slab at rest, by Born–Oppenheimer dynamics in VASP in the functional that is named. It hasn't been checked against measurements."], "members": [{"member": "a point 0.1 Å from the highest Cu atom", "note": "Its own record lists a doubt.", "r²SCAN": 30.76, "PBEsol": 31.7, "RPBE": 32.47}, {"member": "a point 0.1 Å from the highest atom, which is Cl", "note": "Its own record lists a doubt.", "r²SCAN": 31.16}, {"member": "a point 0.1 Å from the middle of the widest gap between the top atoms", "note": "Its own record lists a doubt.", "r²SCAN": 40.07}, {"member": "point 1 of an evenly scattered sequence", "note": "Its own record lists a doubt.", "r²SCAN": 17.72}, {"member": "point 2 of an evenly scattered sequence", "note": "Its own record lists a doubt.", "r²SCAN": 37.66}]}, {"quantity": "the potential energy at the step with the greatest force on the projectile, in eV", "methods_and_checks": ["Single points in VASP on structures from one r²SCAN trajectory for each member, counted from the slab at rest and the projectile far away. All the methods share those structures, and what an impact leaves is partly chance, so their agreement doesn't make a jump between members a trend. No such energy has been checked against a measurement."], "members": [{"member": "a point 0.1 Å from the highest Cu atom", "note": "Its own record lists a doubt.", "r²SCAN": 29.23, "r²SCAN+rVV10": 28.98, "PBEsol": 27.72, "RPBE": 30.12}, {"member": "a point 0.1 Å from the highest atom, which is Cl", "note": "Its own record lists a doubt.", "r²SCAN": 24.92, "r²SCAN+rVV10": 24.74, "PBEsol": 24.03, "RPBE": 25.37}, {"member": "a point 0.1 Å from the middle of the widest gap between the top atoms", "note": "Its own record lists a doubt.", "r²SCAN": 32.27, "r²SCAN+rVV10": 32.01, "PBEsol": 31.44, "RPBE": 33.46}, {"member": "point 1 of an evenly scattered sequence", "note": "Its own record lists a doubt.", "r²SCAN": 17.23, "r²SCAN+rVV10": 17.04, "PBEsol": 16.34, "RPBE": 17.66}, {"member": "point 2 of an evenly scattered sequence", "note": "Its own record lists a doubt.", "r²SCAN": 31.3, "r²SCAN+rVV10": 31.04, "PBEsol": 30.46, "RPBE": 32.51}], "agreement": {"margin": 0.2, "all methods": {"on_each_member's_sign": {"agree": 5, "disagree": 0}, "on_each_pair's_order": {"agree": 10, "disagree": 0}}, "r²SCAN+rVV10 against r²SCAN": {"on_each_member's_sign": {"agree": 5, "disagree": 0}, "on_each_pair's_order": {"agree": 10, "disagree": 0}, "mean_difference": -0.228, "mean_absolute_difference_as_percent_of_the_mean_size": 0.8, "mean_absolute_difference_in_changes_between_members_as_percent_of_their_mean_size": 0.6}, "PBEsol against r²SCAN": {"on_each_member's_sign": {"agree": 5, "disagree": 0}, "on_each_pair's_order": {"agree": 10, "disagree": 0}, "mean_difference": -0.992, "mean_absolute_difference_as_percent_of_the_mean_size": 3.7, "mean_absolute_difference_in_changes_between_members_as_percent_of_their_mean_size": 3.9}, "RPBE against r²SCAN": {"on_each_member's_sign": {"agree": 5, "disagree": 0}, "on_each_pair's_order": {"agree": 10, "disagree": 0}, "mean_difference": 0.834, "mean_absolute_difference_as_percent_of_the_mean_size": 3.1, "mean_absolute_difference_in_changes_between_members_as_percent_of_their_mean_size": 6.3}}}]}